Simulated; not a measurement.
{"series": "Ordered monolayers: R–COOH → RCOO* + ½ H₂; bare W(110); 3.54 molecules per nm²", "what_changes": "the tail", "about": "These values are gathered from the members' own records, and the series may have further members that aren't given here. A pair of members is compared in the methods that have both. The methods disagree on it if two put it in opposite orders, each by more than any stated margin, and it's otherwise too close to tell if one is within that margin. Signs are counted likewise. A percentage is null where the mean size is within the margin. Agreement between methods doesn't show that they're right.", "quantities": [{"quantity": "the energy of the equation, per molecule, in eV", "methods_and_checks": ["Plane-wave PAW DFT in VASP 6.6.1, at 0 K with no vibrations. rev-vdW-DF2 relaxed the structures, and r²SCAN+rVV10, optB88-vdW and BEEF-vdW are single points on those. These calculations missed our marks against measured monolayers, as their changes of work function are off by 69 to 87%, mostly too negative, and their energies are unchecked. A second, harder search of 55 random layers found a packing over 0.1 eV lower for 3 of them, by up to 0.3 eV (16%). It moved their changes of work function, which depend strongly on the packing, by about 0.14 eV (12%) on average, and by up to 1.6 eV."], "members": [{"member": "R = ethyl", "note": "A carboxylate has bent over, and binds through its carbon too, with two single C–O bonds. Its dipole is unlike the upright form's.", "rev-vdW-DF2": -2.32, "r²SCAN+rVV10": -2.45, "optB88-vdW": -2.37, "BEEF-vdW": -1.75}, {"member": "R = 1H,1H,2H,2H-perfluorohexyl", "note": "A carboxylate has bent over, and binds through its carbon too, with two single C–O bonds. Its dipole is unlike the upright form's.", "rev-vdW-DF2": -2.62, "r²SCAN+rVV10": -2.9, "optB88-vdW": -2.91, "BEEF-vdW": -2.1}, {"member": "R = pentafluorophenyl", "note": "This layer is overcrowded: in rev-vdW-DF2 that of 2.83 per nm², at -3.31 eV a molecule, is lower even per area. A carboxylate has bent over, and binds through its carbon too, with two single C–O bonds. Its dipole is unlike the upright form's.", "rev-vdW-DF2": -2.64, "r²SCAN+rVV10": -2.86, "optB88-vdW": -2.87, "BEEF-vdW": -2.21}, {"member": "R = phenyl", "note": "A carboxylate has bent over, and binds through its carbon too. Its dipole is unlike the upright form's. A ring has leant over, and binds the metal through its own carbons, so its values are unlike an upright layer's, which in BEEF-vdW is often the lower.", "rev-vdW-DF2": -3.17, "r²SCAN+rVV10": -3.47, "optB88-vdW": -3.09, "BEEF-vdW": -2.27}, {"member": "R = benzyl", "note": "A ring has leant over, and binds the metal through its own carbons, so its values are unlike an upright layer's, which in BEEF-vdW is often the lower.", "rev-vdW-DF2": -3.24, "r²SCAN+rVV10": -3.52, "optB88-vdW": -3.24, "BEEF-vdW": -2.23}, {"member": "R = octyl", "note": "A carboxylate has bent over, and binds through its carbon too, with two single C–O bonds. Its dipole is unlike the upright form's.", "rev-vdW-DF2": -2.88, "r²SCAN+rVV10": -3.01, "optB88-vdW": -3.13, "BEEF-vdW": -2.21}, {"member": "R = 1H,1H,2H,2H-perfluorodecyl", "note": "A carboxylate has bent over, and binds through its carbon too, with two single C–O bonds. Its dipole is unlike the upright form's.", "rev-vdW-DF2": -2.87, "r²SCAN+rVV10": -3.12, "optB88-vdW": -3.35, "BEEF-vdW": -2.6}, {"member": "R = 11-aminoundecyl", "note": "A carboxylate has bent over, and binds through its carbon too, with two single C–O bonds. Its dipole is unlike the upright form's.", "rev-vdW-DF2": -3.22, "r²SCAN+rVV10": -3.34, "optB88-vdW": -3.61, "BEEF-vdW": -2.47}, {"member": "R = 11-hydroxyundecyl", "note": "A carboxylate has bent over, and binds through its carbon too, with two single C–O bonds. Its dipole is unlike the upright form's.", "rev-vdW-DF2": -3.2, "r²SCAN+rVV10": -3.36, "optB88-vdW": -3.58, "BEEF-vdW": -2.38}, {"member": "R = undec-10-enyl", "note": "A carboxylate has bent over, and binds through its carbon too, with two single C–O bonds. Its dipole is unlike the upright form's.", "rev-vdW-DF2": -3.13, "r²SCAN+rVV10": -3.26, "optB88-vdW": -3.48, "BEEF-vdW": -2.36}, {"member": "R = undecyl", "note": "A carboxylate has bent over, and binds through its carbon too, with two single C–O bonds. Its dipole is unlike the upright form's.", "rev-vdW-DF2": -3.15, "r²SCAN+rVV10": -3.26, "optB88-vdW": -3.51, "BEEF-vdW": -2.38}, {"member": "R = 12,12,12-trifluorododecyl", "note": "A carboxylate has bent over, and binds through its carbon too, with two single C–O bonds. Its dipole is unlike the upright form's.", "rev-vdW-DF2": -3.29, "r²SCAN+rVV10": -3.44, "optB88-vdW": -3.71, "BEEF-vdW": -2.57}, {"member": "R = biphenyl-4-yl", "note": "A carboxylate has bent over, and binds through its carbon too, with two single C–O bonds. Its dipole is unlike the upright form's.", "rev-vdW-DF2": -2.81, "r²SCAN+rVV10": -2.99, "optB88-vdW": -3.07, "BEEF-vdW": -2.05}, {"member": "R = dodecyl", "note": "A carboxylate has bent over, and binds through its carbon too, with two single C–O bonds. Its dipole is unlike the upright form's. Another packing fell 0.83 eV a molecule lower in rev-vdW-DF2, as its O–C bond parted, so this layer may not last.", "rev-vdW-DF2": -3.24, "r²SCAN+rVV10": -3.38, "optB88-vdW": -3.63, "BEEF-vdW": -2.48}, {"member": "R = octadecyl", "note": "A carboxylate has bent over, and binds through its carbon too, with two single C–O bonds. Its dipole is unlike the upright form's.", "rev-vdW-DF2": -3.8, "r²SCAN+rVV10": -3.93, "optB88-vdW": -4.42, "BEEF-vdW": -2.87}], "agreement": {"margin": 0.1, "all methods": {"on_each_member's_sign": {"agree": 15, "disagree": 0}, "on_each_pair's_order": {"agree": 60, "disagree": 17, "too_close_to_tell": 28}}, "r²SCAN+rVV10 against rev-vdW-DF2": {"on_each_member's_sign": {"agree": 15, "disagree": 0}, "on_each_pair's_order": {"agree": 76, "disagree": 0, "too_close_to_tell": 29}, "mean_difference": -0.181, "mean_absolute_difference_as_percent_of_the_mean_size": 5.9, "mean_absolute_difference_in_changes_between_members_as_percent_of_their_mean_size": 18.8}, "optB88-vdW against rev-vdW-DF2": {"on_each_member's_sign": {"agree": 15, "disagree": 0}, "on_each_pair's_order": {"agree": 73, "disagree": 3, "too_close_to_tell": 29}, "mean_difference": -0.293, "mean_absolute_difference_as_percent_of_the_mean_size": 10.0, "mean_absolute_difference_in_changes_between_members_as_percent_of_their_mean_size": 52.8}, "BEEF-vdW against rev-vdW-DF2": {"on_each_member's_sign": {"agree": 15, "disagree": 0}, "on_each_pair's_order": {"agree": 62, "disagree": 9, "too_close_to_tell": 34}, "mean_difference": 0.71, "mean_absolute_difference_as_percent_of_the_mean_size": 23.4, "mean_absolute_difference_in_changes_between_members_as_percent_of_their_mean_size": 55.2}}}, {"quantity": "the change of work function, in eV", "methods_and_checks": ["Plane-wave PAW DFT in VASP 6.6.1, at 0 K with no vibrations. rev-vdW-DF2 relaxed the structures, and r²SCAN+rVV10, optB88-vdW and BEEF-vdW are single points on those. These calculations missed our marks against measured monolayers, as their changes of work function are off by 69 to 87%, mostly too negative, and their energies are unchecked. A second, harder search of 55 random layers found a packing over 0.1 eV lower for 3 of them, by up to 0.3 eV (16%). It moved their changes of work function, which depend strongly on the packing, by about 0.14 eV (12%) on average, and by up to 1.6 eV."], "members": [{"member": "R = ethyl", "note": "A carboxylate has bent over, and binds through its carbon too, with two single C–O bonds. Its dipole is unlike the upright form's.", "rev-vdW-DF2": -1.1, "r²SCAN+rVV10": -1.22, "optB88-vdW": -1.04, "BEEF-vdW": -0.98}, {"member": "R = 1H,1H,2H,2H-perfluorohexyl", "note": "A carboxylate has bent over, and binds through its carbon too, with two single C–O bonds. Its dipole is unlike the upright form's.", "rev-vdW-DF2": 0.79, "r²SCAN+rVV10": 0.7, "optB88-vdW": 0.87, "BEEF-vdW": 0.92}, {"member": "R = pentafluorophenyl", "note": "This layer is overcrowded: in rev-vdW-DF2 that of 2.83 per nm², at -3.31 eV a molecule, is lower even per area. A carboxylate has bent over, and binds through its carbon too, with two single C–O bonds. Its dipole is unlike the upright form's.", "rev-vdW-DF2": -0.07, "r²SCAN+rVV10": -0.23, "optB88-vdW": 0.0, "BEEF-vdW": 0.07}, {"member": "R = phenyl", "note": "A carboxylate has bent over, and binds through its carbon too. Its dipole is unlike the upright form's. A ring has leant over, and binds the metal through its own carbons, so its values are unlike an upright layer's, which in BEEF-vdW is often the lower.", "rev-vdW-DF2": -1.65, "r²SCAN+rVV10": -1.82, "optB88-vdW": -1.6, "BEEF-vdW": -1.55}, {"member": "R = benzyl", "note": "A ring has leant over, and binds the metal through its own carbons, so its values are unlike an upright layer's, which in BEEF-vdW is often the lower.", "rev-vdW-DF2": -1.73, "r²SCAN+rVV10": -1.9, "optB88-vdW": -1.68, "BEEF-vdW": -1.64}, {"member": "R = octyl", "note": "A carboxylate has bent over, and binds through its carbon too, with two single C–O bonds. Its dipole is unlike the upright form's.", "rev-vdW-DF2": -1.08, "r²SCAN+rVV10": -1.19, "optB88-vdW": -1.01, "BEEF-vdW": -0.96}, {"member": "R = 1H,1H,2H,2H-perfluorodecyl", "note": "A carboxylate has bent over, and binds through its carbon too, with two single C–O bonds. Its dipole is unlike the upright form's.", "rev-vdW-DF2": 0.57, "r²SCAN+rVV10": 0.48, "optB88-vdW": 0.64, "BEEF-vdW": 0.71}, {"member": "R = 11-aminoundecyl", "note": "A carboxylate has bent over, and binds through its carbon too, with two single C–O bonds. Its dipole is unlike the upright form's.", "rev-vdW-DF2": -2.01, "r²SCAN+rVV10": -2.15, "optB88-vdW": -1.94, "BEEF-vdW": -1.87}, {"member": "R = 11-hydroxyundecyl", "note": "A carboxylate has bent over, and binds through its carbon too, with two single C–O bonds. Its dipole is unlike the upright form's.", "rev-vdW-DF2": -1.73, "r²SCAN+rVV10": -1.85, "optB88-vdW": -1.66, "BEEF-vdW": -1.6}, {"member": "R = undec-10-enyl", "note": "A carboxylate has bent over, and binds through its carbon too, with two single C–O bonds. Its dipole is unlike the upright form's.", "rev-vdW-DF2": -0.9, "r²SCAN+rVV10": -1.01, "optB88-vdW": -0.83, "BEEF-vdW": -0.78}, {"member": "R = undecyl", "note": "A carboxylate has bent over, and binds through its carbon too, with two single C–O bonds. Its dipole is unlike the upright form's.", "rev-vdW-DF2": -1.06, "r²SCAN+rVV10": -1.18, "optB88-vdW": -0.99, "BEEF-vdW": -0.95}, {"member": "R = 12,12,12-trifluorododecyl", "note": "A carboxylate has bent over, and binds through its carbon too, with two single C–O bonds. Its dipole is unlike the upright form's.", "rev-vdW-DF2": -0.24, "r²SCAN+rVV10": -0.34, "optB88-vdW": -0.16, "BEEF-vdW": -0.12}, {"member": "R = biphenyl-4-yl", "note": "A carboxylate has bent over, and binds through its carbon too, with two single C–O bonds. Its dipole is unlike the upright form's.", "rev-vdW-DF2": -0.93, "r²SCAN+rVV10": -1.03, "optB88-vdW": -0.87, "BEEF-vdW": -0.82}, {"member": "R = dodecyl", "note": "A carboxylate has bent over, and binds through its carbon too, with two single C–O bonds. Its dipole is unlike the upright form's. Another packing fell 0.83 eV a molecule lower in rev-vdW-DF2, as its O–C bond parted, so this layer may not last.", "rev-vdW-DF2": -1.08, "r²SCAN+rVV10": -1.19, "optB88-vdW": -1.0, "BEEF-vdW": -0.96}, {"member": "R = octadecyl", "note": "A carboxylate has bent over, and binds through its carbon too, with two single C–O bonds. Its dipole is unlike the upright form's.", "rev-vdW-DF2": -1.1, "r²SCAN+rVV10": -1.23, "optB88-vdW": -1.04, "BEEF-vdW": -0.99}], "agreement": {"margin": 0.3, "all methods": {"on_each_member's_sign": {"agree": 13, "disagree": 0, "too_close_to_tell": 2}, "on_each_pair's_order": {"agree": 77, "disagree": 0, "too_close_to_tell": 28}}, "r²SCAN+rVV10 against rev-vdW-DF2": {"on_each_member's_sign": {"agree": 13, "disagree": 0, "too_close_to_tell": 2}, "on_each_pair's_order": {"agree": 77, "disagree": 0, "too_close_to_tell": 28}, "mean_difference": -0.123, "mean_absolute_difference_as_percent_of_the_mean_size": 11.5, "mean_absolute_difference_in_changes_between_members_as_percent_of_their_mean_size": 3.3}, "optB88-vdW against rev-vdW-DF2": {"on_each_member's_sign": {"agree": 13, "disagree": 0, "too_close_to_tell": 2}, "on_each_pair's_order": {"agree": 77, "disagree": 0, "too_close_to_tell": 28}, "mean_difference": 0.0673, "mean_absolute_difference_as_percent_of_the_mean_size": 6.3, "mean_absolute_difference_in_changes_between_members_as_percent_of_their_mean_size": 1.2}, "BEEF-vdW against rev-vdW-DF2": {"on_each_member's_sign": {"agree": 13, "disagree": 0, "too_close_to_tell": 2}, "on_each_pair's_order": {"agree": 77, "disagree": 0, "too_close_to_tell": 28}, "mean_difference": 0.12, "mean_absolute_difference_as_percent_of_the_mean_size": 11.2, "mean_absolute_difference_in_changes_between_members_as_percent_of_their_mean_size": 1.8}}}]}